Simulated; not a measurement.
{"reaction": "Ir(MeCp)(chd) + Cl → Ir(cyclo[CH2CHCHCHCHCH])(MeCp) + HCl", "what": "Abstraction in the gas: Cl takes H from C.", "abbreviations": {"MeCp": "methylcyclopentadienyl, C6H7", "chd": "1,3-cyclohexadiene, C6H8"}, "about": "One reaction of two uncharged molecules in the gas. The first is a precursor for atomic layer or chemical vapour deposition, a fragment of one or the product of its earlier exchanges, and the other a co-reactant, etchant, by-product or radical that it may meet. Such reactions run where doses overlap, and are only analogues of those on a surface. The reaction was listed by rule, so the same pair may react faster in another way, and its molecules may never have been made. Each is taken as a monomer, though some, such as BH3 and many of Al's, dimerise. Formulas show which atoms are joined, and no multiple bonds.", "method": {"program": "PySCF 2.15.1, in Gaussian basis sets with density fitting. Elements beyond Kr have scalar-relativistic core potentials, and lighter ones no relativity.", "search": "The learned potential OrbMol-v2 searched each molecule's shapes, conformers and spins. It sought the path from random guesses with the bonds half made, and by drawing the free molecules together, and followed each saddle down on both sides. Isomers of one complex are taken to interconvert freely.", "structures": "The lowest few forms of each molecule and the lowest path's saddles were relaxed in ωB97X-D3(BJ), in def2-TZVP with def2-SVP on C and H. So were that path's intermediates, and the reactants' complex and the deepest one where the potential binds them by over 34 kJ/mol, in one whole spin. That functional also gave the harmonic vibrations (by finite differences), the dipoles, the Mayer bond orders and the Hirshfeld charges, whose free atoms are spherical, spin-restricted Hartree–Fock ones.", "energies": "Single points on those structures in def2-TZVPD, with no counterpoise correction. ωB97M-V is the main method, and each molecule has the spin that is lowest in it. Open shells are unrestricted, and so is a singlet saddle, pair's complex or molecule with a partly filled d shell, where ωB97X-D3(BJ) finds that lower. Those states were tested for stability only in that functional, from which the others start. The d⁰ molecules of Cr, Ru and Os were tested too, unless a doubt says otherwise, but are taken as open shells only where all four functionals prefer that by 8 kJ/mol or more, since exact exchange favours it. Other singlet molecules are restricted and untested. r²SCAN has no exact exchange, and usually puts barriers too low. Spin–orbit coupling is left out, but for the levels of free O, OH and halogen atoms, which are from separate first-order PBE0 runs in our DFT code.", "thermal_terms": "Ideal gases at 1 bar, of rigid rotors with unscaled harmonic vibrations, each in one conformer. The entropy of modes under about 100 cm⁻¹ is damped by Grimme's formula. All the methods share these terms.", "rates": "Transition-state theory from the free reactants over each saddle, with Eckart's tunnelling. That is in series with their meeting, as hard spheres 5 Å across, and with the products' parting, by detailed balance with such a meeting (or for a single product, with its falling apart at kT/h). They're forward rates, in the limit of high pressure, with any complex in a steady state. An error of 10 kJ/mol changes one eightfold at 300 °C. The shared entropies' error can be tenfold too, and isn't in the spread."}, "known_errors": ["Against measurements on small molecules, ωB97M-V missed three of our five marks. Its reaction enthalpies are off by 7 kJ/mol on average (8%) in 27 cases with no transition metal, which passed, and by 20 (24%) in 14 with one, which missed. Its 16 rates of abstraction are off threefold on average, which passed. Its 12 other rates are off twentyfold, and their changes between like cases by 106%, which missed. The worst are its only two of transition metals: Ti(NMe2)4 with NH3 is ten million times too slow, for no known reason, and Fe(CO)4 with H2, which changes spin, 20,000 times too fast. Its 20 activation energies are off by 7 kJ/mol (42%), which missed. In that order CCSD(T), which lacks that Ti case, is off by 6%, 16%, elevenfold, eightfold and 21%. Four more cases have no calculated rate. Nearly all the rates are of silanes and germanes, and none is of Mo, W, Ru, Rh or Ir, nor of an exchange between centres, a silylation, an addition to an oxo or a transfer of O.", "In 47 random cases with a rate, most of them small, a separate search from other random starts gave one over ten times higher in 1 (2%), by 300,000 times, and over ten times lower in 2.", "DFT refines only the potential's lowest saddle for a stage, unless that fails. "], "molecules": {"Ir(MeCp)(chd)": {"spin": "singlet", "reacting_bonds": ["C–H 1.11 Å, order 0.93"], "charges_e": ["Ir +0.15", "C -0.08"], "dipole_D": 1.13, "symmetry_number": 1}, "Cl": {"spin": "doublet", "dipole_D": 0.0, "symmetry_number": 1}, "Ir(cyclo[CH2CHCHCHCHCH])(MeCp)": {"spin": "doublet", "charges_e": ["Ir +0.15"], "dipole_D": 1.34, "symmetry_number": 1}, "HCl": {"spin": "singlet", "reacting_bonds": ["Cl–H 1.28 Å, order 0.99"], "charges_e": ["Cl -0.13"], "dipole_D": 1.26, "symmetry_number": 1}}, "reaction_enthalpy_at_298_K_kJ_mol": {"ωB97M-V": -55.0, "PW6B95-D3(BJ)": -62.9, "PBE0-D3(BJ)": -61.9, "r²SCAN-D4": -75.6, "range": "20.6 kJ/mol, 32% of their mean size", "signs": "agree"}, "of_which_zero_point_kJ_mol": -20.2, "reaction_entropy_at_298_K_J_mol_K": 31.0, "ωB97M-V_reaction_free_energy_at_1_bar_kJ_mol": {"100 °C": -66.7, "200 °C": -70.2, "300 °C": -73.9, "400 °C": -77.6}, "paths": [{"whole_spin": "doublet", "tries": 192, "path": "The lowest that one search found. A lower one may exist.", "another_search": "Those tries were in two searches, of which the other gave a path that DFT didn't confirm whole.", "stages": [{"no_saddle_in_DFT": "On the potential the free reactants can fall together into the products' complex with no barrier. ωB97X-D3(BJ) single points at 19 places on that approach, from +9 to -50 kJ/mol over those molecules in their lowest spins, rise by 5 kJ/mol, so there may be a barrier of up to about that, but a search from their top found no saddle of this reaction."}], "lowest_complexes_found": [{"what": "the reactants' complex", "enthalpy_over_the_free_reactants_at_298_K_kJ_mol": {"ωB97M-V": -156.8, "PW6B95-D3(BJ)": -154.3, "PBE0-D3(BJ)": -158.1, "r²SCAN-D4": -174.8, "range": "20.5 kJ/mol, 13% of their mean size", "signs": "agree"}, "entropy_at_298_K_J_mol_K": -111.2, "parting": ["C–H 1.10 Å, order 0.91"], "forming": ["Cl–H 2.55 Å, order 0.02"], "other_bonds_between_the_two": ["Ir–Cl 2.32 Å, order 0.78"], "charge_on_the_first_reactants_atoms_e": 0.27, "spin_on_them": 0.92}]}], "rates": {"no_saddle": "The methods enter only by the reaction's free energy, so their agreement says nothing of the rate's error.", "°C": [100, 200, 300, 400], "log10_rate_constant_cm3_per_molecule_and_s": {"hard spheres": [-9.4, -9.4, -9.3, -9.3]}, "ωB97M-V_log10_chance_per_collision": [0.0, 0.0, 0.0, 0.0], "ωB97M-V_limited_at_300_°C_by": "the reactants' meeting, so this is only a ceiling, and the need to line up can make the real rate far lower"}, "doubts": ["Some of these results are doubtful; see the notes after them."], "notes_on_the_results": {"doubts": ["A stage of the doublet path has no saddle in DFT, and its rate takes that stage to be no bottleneck."]}, "run_times": ["search over shapes, conformers and spins, with the learned potential OrbMol-v2, 2 runs (27 to 28 atoms): 219 to 221 s each on 16 vCPUs (AMD EPYC).", "ωB97X-D3(BJ) relaxations and vibrations, and single points in four functionals, in PySCF, 2 runs (27 to 28 atoms): 4,936 to 8,792 s each on 8 vCPUs (Intel Xeon).", "ωB97X-D3(BJ) relaxations and vibrations, and single points in four functionals, in PySCF, 2 runs (1 to 2 atoms): 4 to 8 s each on 4 vCPUs (AMD EPYC).", "search over shapes, conformers and spins, with the learned potential OrbMol-v2 (2 atoms): 10 s on 4 vCPUs (AMD EPYC).", "search for a reaction's path, with the learned potential OrbMol-v2, 2 runs (29 atoms): 727 to 1,627 s each on 16 vCPUs (AMD EPYC, Intel Xeon).", "ωB97X-D3(BJ) saddle search and vibrations, and single points in four functionals, in PySCF (29 atoms): 36,999 s on 16 vCPUs (AMD EPYC).", "ωB97X-D3(BJ) relaxation of a complex, its vibrations, and single points in four functionals, in PySCF, 2 runs (29 atoms): 4,963 to 7,369 s each on 16 vCPUs (AMD EPYC).", "ωB97X-D3(BJ) single points along a path, and a saddle search from its top, in PySCF (29 atoms): 7,993 s on 16 vCPUs (AMD EPYC)."]}